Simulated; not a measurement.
{"formula": "CaRh6Sn3Si", "space_group": "P-6m2", "property": "Bader charges", "method": {"name": "r²SCAN, with Bader's analysis of the density", "program": "our DFT code", "known_error": "In our tests on over 100 crystals, our DFT code's and VASP's mean charges of an element differed by 0.01 e in the median, and by about 0.3 e at most, in perchlorates, where our DFT code's match a calculation with all the electrons."}, "notes": ["A Bader charge is not an oxidation state: in a salt it's usually smaller, and in an alloy it also counts how the atoms share the space.", "Our own script averages the atoms' charges, and gives any maximum of the density on a bond between two like atoms of a non-metal or metalloid to those atoms.", "Electrons between the atoms, as in an electride, count as an atom's unless the density has a maximum there.", "The values leave out spin–orbit coupling."], "structure": {"cell": {"a": 7.465, "c": 3.904}, "sites": [["Ca", "1a", 0, 0, 0], ["Rh", "3j", 0.5215, 0.4785, 0], ["Rh", "3k", 0.2109, 0.7891, 0.5], ["Sn", "3k", 0.8062, 0.1938, 0.5], ["Si", "1c", "1/3", "2/3", 0]], "relaxed_in": "r²SCAN", "starting_structure": "a guess, made by putting other elements into another crystal's structure, and relaxing or resizing it with learned potentials"}, "values": {"mean_charges_e": {"Ca": 1.4, "Rh": -0.58, "Sn": 0.38, "Si": 0.93}, "mean_basin_volumes_Å3": {"Ca": 13.6, "Rh": 18.2, "Sn": 18.8, "Si": 9.6}}, "ground_state": {"method": "r²SCAN", "program": "our DFT code", "energy_above_hull_meV_per_atom": 0, "magnetic_order": "none"}, "run_times": {"this_property": ["Our DFT code, r²SCAN single point with Bader charges (11 atoms, 637 k-points): 49 s on 4 vCPUs (AMD EPYC)."]}}